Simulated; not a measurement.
{"formula": "Ba6Mn5OS15", "space_group": "C222_1", "property": "orbital make-up of the electronic states", "method": {"name": "r²SCAN, with Löwdin's projections of the states", "program": "our DFT code", "known_error": "In our tests on 61 crystals, our DFT code and VASP agreed within 0.05 eV on a centre and 1 point on a share nine times in ten, but another choice of orbitals often changes a share by 10 to 60% of itself, and typically moves a centre by 0.1 eV, or by 0.3 for an early metal's d and 0.7 for a metal's p."}, "notes": ["Our DFT code projects the states on free atoms' orbitals, made orthogonal by Löwdin's method, and our own script averages over energy, so counts and shares are approximate.", "A shell's centre is the mean energy of the middle 80% of its filled states, over all its element's atoms, and its marks are the means around their 10% and 90% points. Its count includes its share of the bonds, so a formally empty shell has one too.", "What a shell has below the lowest energy that is counted, as in the 2s bands of N, O and F, is left out, so its count can be short.", "Energies are from the valence-band top, and states are counted down to −12 eV, or −17 for Ba 5p. A shell may have gaps between its marks, so its centre is a mean and needn't be a level. Weight in a distant band can pull a mark far out, and the centre too.", "The shares of the highest filled and the lowest empty state are means over any states that are degenerate with them. Those within 0.3 eV can differ, since a flatter band nearby can outweigh that state.", "The rest of the states lies in shells that aren't named, such as most elements' outer s, or in no orbital, as between the atoms. Most metals' empty p shells aren't projected on, so their neighbours' counts and shares take in part of that weight.", "The empty d shell of Ba is projected on for the shares, and not for the counts.", "The d shell of Ba is wide enough to take in part of the neighbours' states, so its weight in the filled states can be too high.", "These states are calculated without spin–orbit coupling, which would split Ba 5p.", "The remaining notes are on the crystal's structure and ground state.", "r²SCAN can choose the wrong magnetic order, or give one to a crystal that really has none."], "caution": "The crystal's structure or ground state is in some doubt; see the notes after the results.", "structure": {"cell": {"a": 6.611, "b": 15.555, "c": 23.623}, "sites": [["Ba", "8c", 0.2012, 0.1426, 0.0229], ["Ba", "8c", 0.2077, 0.0969, 0.8215], ["Ba", "8c", 0.2136, 0.387, 0.827], ["Mn", "4a", 0.6999, 0, 0], ["Mn", "8c", 0.1916, 0.2496, 0.1933], ["Mn", "8c", 0.203, 0.3748, 0.0926], ["O", "4b", 0, 0.2518, 0.25], ["S", "4b", 0, 0.7573, 0.25], ["S", "8c", 0.039, 0.4818, 0.4291], ["S", "8c", 0.0331, 0.265, 0.3842], ["S", "8c", 0.0587, 0.0185, 0.5717], ["S", "8c", 0.0751, 0.2345, 0.6143], ["S", "8c", 0.1997, 0.4091, 0.1898], ["S", "8c", 0.212, 0.1024, 0.1901], ["S", "8c", 0.2011, 0.3481, 0.9949]], "relaxed_in": "r²SCAN", "starting_structure": "a guess, made by putting other elements into another crystal's structure, and relaxing or resizing it with learned potentials"}, "values": {"filled_shells": {"Ba 5p": {"electrons_per_atom": 6.0, "centre_eV": -12.37, "lower_mark_eV": -13.2, "upper_mark_eV": -11.4}, "Mn 3d": {"electrons_per_atom": 5.3, "centre_eV": -3.4, "lower_mark_eV": -4.9, "upper_mark_eV": -1.5}, "O 2p": {"electrons_per_atom": 5.0, "centre_eV": -3.42, "lower_mark_eV": -5.6, "upper_mark_eV": -0.8}, "S 3p": {"electrons_per_atom": 4.9, "centre_eV": -2.37, "lower_mark_eV": -4.5, "upper_mark_eV": -0.6}}, "shares_within_0.3_eV_of_the_valence_band_top_percent": {"S 3p": 86, "Mn 3d": 5, "Ba 5d": 4, "O 2p": 3, "the rest": 2}, "shares_within_0.3_eV_of_the_conduction_band_bottom_percent": {"S 3p": 54, "Mn 3d": 34, "Ba 5d": 5, "O 2p": 1, "the rest": 6}, "shares_of_the_highest_filled_state_percent": {"S 3p": 92, "Mn 3d": 4, "Ba 5d": 2, "the rest": 2}, "shares_of_the_lowest_empty_state_percent": {"S 3p": 51, "Mn 3d": 36, "Ba 5d": 6, "O 2p": 2, "the rest": 6}}, "ground_state": {"method": "r²SCAN", "program": "our DFT code", "energy_above_hull_meV_per_atom": 50, "magnetic_order": "antiferromagnetic"}, "notes_on_the_results": {"notes": ["The highest energy at which Ba 5p holds most of the states is −12.16 eV, with no empty range between that and the next filled states.", "The remaining notes are on the crystal's structure and ground state.", "In its magnetic order, a distortion shifts atoms by up to 0.01 Å, which is averaged out in the structure that is given.", "Without a U, the gap in r²SCAN of a compound with moments on an open d shell can be several times too narrow."]}, "run_times": {"this_property": ["Our DFT code, r²SCAN single point with density of states, 2 runs (108 atoms, 36 k-points, 105-point k-mesh for the density of states, spin-polarised): 67 to 75 min each on 32 vCPUs (AMD EPYC).", "Of these, the runs added for the analysis of the shells (methods run: r²SCAN) used 36 vCPU-hours.", "Of these, the runs added for the analysis of the band edges (methods run: r²SCAN) used 40 vCPU-hours.", "A calculation may also rest on runs that weren't added for it."]}}